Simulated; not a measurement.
{"formula": "Fr4Sr3F10", "space_group": "I4/mmm", "property": "orbital make-up of the electronic states", "method": {"name": "r²SCAN, with Löwdin's projections of the states", "program": "our DFT code", "known_error": "In our tests on 61 crystals, our DFT code and VASP agreed within 0.05 eV on a centre and 1 point on a share nine times in ten, but another choice of orbitals often changes a share by 10 to 60% of itself, and typically moves a centre by 0.1 eV, or by 0.3 for an early metal's d and 0.7 for a metal's p."}, "notes": ["Our DFT code projects the states on free atoms' orbitals, made orthogonal by Löwdin's method, and our own script averages over energy, so counts and shares are approximate.", "A shell's centre is the mean energy of the middle 80% of its filled states, over all its element's atoms, and its marks are the means around their 10% and 90% points. Its count includes its share of the bonds, so a formally empty shell has one too.", "What a shell has below the lowest energy that is counted, as in the 2s bands of N, O and F, is left out, so its count can be short.", "Energies are from the valence-band top, and states are counted down to −12 eV. A shell may have gaps between its marks, so its centre is a mean and needn't be a level. Weight in a distant band can pull a mark far out, and the centre too.", "The shares of the highest filled and the lowest empty state are means over any states that are degenerate with them. Those within 0.3 eV can differ, since a flatter band nearby can outweigh that state.", "The empty d shell of Sr is projected on for the shares, and not for the counts.", "The d shell of Sr is wide enough to take in part of the neighbours' states, so its weight in the filled states can be too high.", "The values leave out spin–orbit coupling.", "The remaining notes are on the crystal's structure and ground state.", "Nearly all the compounds of Fr from which the hull is built are copies of like elements' compounds, so a missing competing phase is likelier than usual.", "The gap of a halide in r²SCAN is typically 25 to 35% too narrow, by our tests.", "With spin–orbit coupling a gap in r²SCAN is usually too narrow, so it needn't be nearer the real one than the gap without."], "caution": "Some of these results are doubtful; see the notes after them.", "structure": {"cell": {"a": 4.779, "c": 34.382}, "sites": [["Fr", "4e", 0, 0, 0.2953], ["Fr", "4e", 0, 0, 0.4307], ["Sr", "2a", 0, 0, 0], ["Sr", "4e", 0, 0, 0.1397], ["F", "4c", 0, 0.5, 0], ["F", "4e", 0, 0, 0.0697], ["F", "4e", 0, 0, 0.2092], ["F", "8g", 0, 0.5, 0.1388]], "relaxed_in": "r²SCAN", "starting_structure": "a guess, made by putting other elements into another crystal's structure, with its cell estimated from like compounds, by learned potentials and a fit to DFT's volumes"}, "values": {"filled_shells": {"F 2p": {"electrons_per_atom": 5.8, "centre_eV": -0.75, "lower_mark_eV": -1.4, "upper_mark_eV": -0.2}}, "shares_within_0.3_eV_of_the_valence_band_top_percent": {"F 2p": 94, "Sr 4d": 1, "the rest": 6}, "shares_within_0.3_eV_of_the_conduction_band_bottom_percent": {"F 2p": 1, "Sr 4d": 1, "the rest": 98}, "shares_of_the_highest_filled_state_percent": {"F 2p": 92, "Sr 4d": 1, "the rest": 7}, "shares_of_the_lowest_empty_state_percent": {"the rest": 99}}, "ground_state": {"method": "r²SCAN", "program": "our DFT code", "energy_above_hull_meV_per_atom": 5, "magnetic_order": "none"}, "notes_on_the_results": {"notes": ["The rest of the states lies in shells that aren't named, such as most elements' outer s, or in no orbital, as between the atoms. At the conduction-band bottom it is so large that the named shells are a poor description. Most metals' empty p shells aren't projected on, so their neighbours' counts and shares take in part of that weight."]}, "run_times": {"this_property": ["Our DFT code, r²SCAN single point with density of states, 2 runs (17 atoms, 6×6×6 k-mesh, 12×12×12 k-mesh for the density of states): 84 s to 1.7 min each on 16 vCPUs (Intel Xeon).", "Of these, the runs added for the analysis of the shells (methods run: r²SCAN) used 28 vCPU-minutes.", "Of these, the runs added for the analysis of the band edges (methods run: r²SCAN) used 22 vCPU-minutes.", "A calculation may also rest on runs that weren't added for it."]}}